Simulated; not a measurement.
{"series": "Core-level shifts of C in Hf₀.₅Zr₀.₅O₂ in hafnia's polar orthorhombic form, with Hf and Zr in alternate (001) planes", "what_changes": "its site, its partner and the charge", "about": "These values are gathered from the members' own records, and the series may have further members that aren't given here. A pair of members is compared in the methods that have both. The methods disagree on it if two put it in opposite orders, each by more than any stated margin, and it's otherwise too close to tell if one is within that margin. Signs are counted likewise. A percentage is null where the mean size is within the margin. Agreement between methods doesn't show that they're right.", "quantities": [{"quantity": "its C 1s shift, against the line of C_O(-2) in the same crystal, in eV", "methods_and_checks": ["Each is a ΔSCF shift in VASP, with a whole core hole, on r²SCAN's structure in a cell of 144 sites, and is positive for a higher binding energy. A small v is a vacancy. This method missed its lab check: r²SCAN's shifts of hosts' atoms were a mean 56% off those measured for the same bonds at surfaces, at interfaces and in films, mostly too large at charged defects and too small at neutral ones, and its shifts of guests were 89% off. That of Si–H in silicon had the wrong sign, and no metal's line was checked."], "members": [{"member": "Al_Hf–C_O(+3)", "note": "The C has 2 O at 1.29 to 1.31 Å and 1 Al at 1.96 Å. The empty site of O is of kind 3 of 4, which has 2 Hf at 2.04 to 2.13 Å and 1 Zr at 2.17 Å in the perfect crystal. With the hole the lowest empty level lies only 0.16 eV in PBEsol above the highest filled one, at this k-point. So some charge may have fallen towards that hole, or another final state may lie close by, and this shift is less sure.", "r²SCAN": 8.56, "HSE06": 8.98, "PBEsol": 7.86}, {"member": "Al_Zr–C_O(+3)", "note": "The C has 2 O at 1.29 to 1.31 Å and 1 Al at 1.96 Å. The empty site of O is of kind 4 of 4, which has 2 Zr at 2.04 to 2.16 Å and 1 Hf at 2.13 Å in the perfect crystal. With the hole the lowest empty level lies only 0.19 eV in r²SCAN and 0.13 eV in PBEsol above the highest filled one, at this k-point. So some charge may have fallen towards that hole, or another final state may lie close by, and this shift is less sure.", "r²SCAN": 8.62, "HSE06": 9.04, "PBEsol": 7.91}, {"member": "C_O(+2)", "note": "The C has 2 O at 1.48 to 1.50 Å, 1 Hf at 2.18 Å and 2 Zr at 2.22 to 2.81 Å. The empty site of O is of kind 1 of 4, which has 2 Hf at 2.12 to 2.24 Å and 2 Zr at 2.15 to 2.26 Å in the perfect crystal.", "r²SCAN": 5.27, "HSE06": 5.35, "PBEsol": 4.96}, {"member": "C_O–C_O(+2), its first C", "note": "The C has 1 C at 1.25 Å, 2 Hf at 2.29 to 2.45 Å and 1 Zr at 2.42 Å. The empty site of O is of kind 3 of 4, which has 2 Hf at 2.04 to 2.13 Å and 1 Zr at 2.17 Å in the perfect crystal. The site of O that holds C is of kind 3 of 4, which has 2 Hf at 2.04 to 2.14 Å and 1 Zr at 2.17 Å in the perfect crystal.", "r²SCAN": 4.17, "HSE06": 4.39, "PBEsol": 3.82}, {"member": "C_O–C_O(+2), its second C", "note": "The C has 1 C at 1.25 Å, 2 Hf at 2.31 to 2.39 Å and 1 Zr at 2.60 Å. The empty site of O is of kind 3 of 4, which has 2 Hf at 2.04 to 2.13 Å and 1 Zr at 2.17 Å in the perfect crystal. The site of O that holds C is of kind 3 of 4, which has 2 Hf at 2.04 to 2.14 Å and 1 Zr at 2.17 Å in the perfect crystal.", "r²SCAN": 4.64, "HSE06": 4.88, "PBEsol": 4.26}, {"member": "C_O–C_O(-2), its first C", "note": "The C has 1 C at 1.52 Å, 2 Hf at 2.15 to 2.24 Å and 2 Zr at 2.16 to 2.29 Å. The site of O that holds C is of kind 1 of 4, which has 2 Hf at 2.12 to 2.24 Å and 2 Zr at 2.15 to 2.26 Å in the perfect crystal. The site of O that holds C is of kind 4 of 4, which has 2 Zr at 2.03 to 2.16 Å and 1 Hf at 2.13 Å in the perfect crystal.", "r²SCAN": 1.61, "HSE06": 1.63, "PBEsol": 1.5}, {"member": "C_O–C_O(-2), its second C", "note": "The C has 1 C at 1.52 Å, 3 Zr at 2.16 to 2.74 Å and 1 Hf at 2.24 Å. The site of O that holds C is of kind 1 of 4, which has 2 Hf at 2.12 to 2.24 Å and 2 Zr at 2.15 to 2.26 Å in the perfect crystal. The site of O that holds C is of kind 4 of 4, which has 2 Zr at 2.03 to 2.16 Å and 1 Hf at 2.13 Å in the perfect crystal.", "r²SCAN": 1.79, "HSE06": 1.85, "PBEsol": 1.7}, {"member": "C_O–C_O(0), its first C", "note": "The C has 1 C at 1.36 Å, 2 Zr at 2.19 to 2.23 Å and 2 Hf at 2.45 to 2.82 Å. The site of O that holds C is of kind 1 of 4, which has 2 Hf at 2.12 to 2.24 Å and 2 Zr at 2.15 to 2.26 Å in the perfect crystal. The site of O that holds C is of kind 2 of 4, which has 2 Hf at 2.13 to 2.25 Å and 2 Zr at 2.13 to 2.26 Å in the perfect crystal.", "r²SCAN": 3.19, "HSE06": 3.29, "PBEsol": 2.97}, {"member": "C_O–C_O(0), its second C", "note": "The C has 1 C at 1.36 Å, 2 Zr at 2.18 to 2.21 Å and 2 Hf at 2.32 to 2.58 Å. The site of O that holds C is of kind 1 of 4, which has 2 Hf at 2.12 to 2.24 Å and 2 Zr at 2.15 to 2.26 Å in the perfect crystal. The site of O that holds C is of kind 2 of 4, which has 2 Hf at 2.13 to 2.25 Å and 2 Zr at 2.13 to 2.26 Å in the perfect crystal.", "r²SCAN": 2.54, "HSE06": 2.61, "PBEsol": 2.38}, {"member": "C_O–F_O(+1)", "note": "The C has 1 O at 1.60 Å, 2 Zr at 2.15 to 2.17 Å and 2 Hf at 2.28 to 2.77 Å. The site of O that holds C is of kind 4 of 4, which has 2 Zr at 2.04 to 2.16 Å and 1 Hf at 2.13 Å in the perfect crystal. The site of O that holds F is of kind 3 of 4, which has 2 Hf at 2.04 to 2.13 Å and 1 Zr at 2.17 Å in the perfect crystal.", "r²SCAN": 2.75, "HSE06": 2.82, "PBEsol": 2.59}, {"member": "C_O–F_O(-1)", "note": "The C has 2 Zr at 2.10 to 2.15 Å, 2 Hf at 2.11 to 2.15 Å, 1 F at 2.59 Å and 2 O at 2.64 to 2.66 Å. The site of O that holds C is of kind 1 of 4, which has 2 Hf at 2.12 to 2.24 Å and 2 Zr at 2.15 to 2.26 Å in the perfect crystal. The site of O that holds F is of kind 4 of 4, which has 2 Zr at 2.03 to 2.16 Å and 1 Hf at 2.13 Å in the perfect crystal.", "r²SCAN": 0.25, "HSE06": 0.26, "PBEsol": 0.23}, {"member": "C_O–F_O(-3)", "note": "The C has 2 Hf at 2.10 to 2.11 Å, 2 Zr at 2.11 to 2.13 Å and 3 O at 2.66 to 2.72 Å. The site of O that holds C is of kind 1 of 4, which has 2 Hf at 2.12 to 2.24 Å and 2 Zr at 2.15 to 2.26 Å in the perfect crystal. The site of O that holds F is of kind 3 of 4, which has 2 Hf at 2.04 to 2.13 Å and 1 Zr at 2.17 Å in the perfect crystal.", "r²SCAN": -0.02, "HSE06": -0.03, "PBEsol": -0.02}, {"member": "C_O–Ga_Hf(+1)", "note": "The C has 2 O at 1.46 to 1.50 Å, 1 Ga at 1.93 Å and 2 Zr at 2.36 to 2.79 Å. The empty site of O is of kind 1 of 4, which has 2 Hf at 2.12 to 2.24 Å and 2 Zr at 2.15 to 2.26 Å in the perfect crystal.", "r²SCAN": 5.72, "HSE06": 5.78, "PBEsol": 5.42}, {"member": "C_O–Ga_Hf(+3)", "note": "The C has 3 O at 1.41 to 1.44 Å, 1 Ga at 1.94 Å, 1 Hf at 2.82 Å and 1 Zr at 2.84 Å. The empty site of O is of kind 4 of 4, which has 2 Zr at 2.04 to 2.16 Å and 1 Hf at 2.13 Å in the perfect crystal.", "r²SCAN": 8.78, "HSE06": 8.89, "PBEsol": 8.26}, {"member": "C_O–Ga_Hf(-3)", "note": "The C has 1 Ga at 1.94 Å, 2 Zr at 2.15 to 2.19 Å and 1 Hf at 2.18 Å. The site of O that holds C is of kind 1 of 4, which has 2 Hf at 2.12 to 2.24 Å and 2 Zr at 2.15 to 2.26 Å in the perfect crystal.", "r²SCAN": 0.24, "HSE06": 0.24, "PBEsol": 0.24}, {"member": "C_O–H_i(+1)", "note": "The C has 1 H at 1.09 Å, 1 O at 1.55 Å, 1 Zr at 2.12 Å and 1 Hf at 2.21 Å. The site of O that holds C is of kind 4 of 4, which has 2 Zr at 2.04 to 2.16 Å and 1 Hf at 2.13 Å in the perfect crystal.", "r²SCAN": 3.67, "HSE06": 3.73, "PBEsol": 3.34}, {"member": "C_O–H_i(+3)", "note": "The C has 1 H at 1.09 Å, 2 O at 1.45 to 1.46 Å, 1 Hf at 2.22 Å and 2 Zr at 2.54 to 2.65 Å. The empty site of O is of kind 4 of 4, which has 2 Zr at 2.04 to 2.16 Å and 1 Hf at 2.13 Å in the perfect crystal.", "r²SCAN": 7.39, "HSE06": 7.49, "PBEsol": 6.85}, {"member": "C_O–H_i(-1)", "note": "The C has 1 H at 1.10 Å, 2 Hf at 2.18 to 2.20 Å, 2 Zr at 2.20 to 2.22 Å and 6 O at 2.62 to 2.82 Å. The site of O that holds C is of kind 1 of 4, which has 2 Hf at 2.12 to 2.24 Å and 2 Zr at 2.15 to 2.26 Å in the perfect crystal.", "r²SCAN": 1.11, "HSE06": 1.13, "PBEsol": 0.98}, {"member": "C_O–H_i(-3)", "note": "The C has 2 Zr at 2.09 to 2.12 Å, 2 Hf at 2.10 to 2.15 Å and 3 O at 2.67 to 2.71 Å. The site of O that holds C is of kind 2 of 4, which has 2 Hf at 2.13 to 2.25 Å and 2 Zr at 2.13 to 2.26 Å in the perfect crystal.", "r²SCAN": -0.01, "HSE06": -0.01, "PBEsol": -0.02}, {"member": "C_O–La_Hf(+1)", "note": "The C has 2 O at 1.49 to 1.50 Å, 2 Zr at 2.16 to 2.36 Å, 1 Hf at 2.48 Å and 1 La at 2.77 Å. The site of O that holds C is of kind 1 of 4, which has 2 Hf at 2.12 to 2.24 Å and 2 Zr at 2.15 to 2.26 Å in the perfect crystal.", "r²SCAN": 5.68, "HSE06": 5.79, "PBEsol": 5.38}, {"member": "C_O–La_Hf(-1)", "note": "The C has 1 O at 1.55 Å, 2 Zr at 2.12 to 2.36 Å, 1 Hf at 2.13 Å and 1 La at 2.47 Å. The site of O that holds C is of kind 1 of 4, which has 2 Hf at 2.12 to 2.24 Å and 2 Zr at 2.15 to 2.26 Å in the perfect crystal.", "r²SCAN": 2.59, "HSE06": 2.65, "PBEsol": 2.48}, {"member": "C_O–La_Zr(+1)", "note": "The C has 2 O at 1.50 to 1.52 Å, 2 Hf at 2.15 to 2.38 Å, 1 Zr at 2.47 Å and 1 La at 2.76 Å. The site of O that holds C is of kind 2 of 4, which has 2 Hf at 2.13 to 2.25 Å and 2 Zr at 2.13 to 2.26 Å in the perfect crystal.", "r²SCAN": 5.67, "HSE06": 5.79, "PBEsol": 5.37}, {"member": "C_O–La_Zr(-1)", "note": "The C has 1 O at 1.57 Å, 2 Hf at 2.12 to 2.36 Å, 1 Zr at 2.13 Å and 1 La at 2.47 Å. The site of O that holds C is of kind 2 of 4, which has 2 Hf at 2.13 to 2.25 Å and 2 Zr at 2.13 to 2.26 Å in the perfect crystal.", "r²SCAN": 2.59, "HSE06": 2.66, "PBEsol": 2.47}, {"member": "C_O–Mg_Hf(+2)", "note": "The C has 2 O at 1.30 to 1.33 Å, 1 Hf at 2.34 Å and 1 Mg at 2.34 Å. The empty site of O is of kind 3 of 4, which has 2 Hf at 2.04 to 2.13 Å and 1 Zr at 2.17 Å in the perfect crystal. With the hole the lowest empty level lies only 0.16 eV in PBEsol above the highest filled one, at this k-point. So some charge may have fallen towards that hole, or another final state may lie close by, and this shift is less sure.", "r²SCAN": 8.42, "HSE06": 8.85, "PBEsol": 7.75}, {"member": "C_O–Mg_Hf(-2)", "note": "The C has 1 O at 1.53 Å, 2 Zr at 2.13 to 2.47 Å, 1 Hf at 2.18 Å and 1 Mg at 2.21 Å. The site of O that holds C is of kind 3 of 4, which has 2 Hf at 2.04 to 2.14 Å and 1 Zr at 2.17 Å in the perfect crystal.", "r²SCAN": 2.17, "HSE06": 2.19, "PBEsol": 2.03}, {"member": "C_O–N_O(+1)", "note": "The C has 1 N at 1.32 Å, 2 Zr at 2.20 to 2.23 Å and 2 Hf at 2.52 to 2.88 Å. The site of O that holds C is of kind 1 of 4, which has 2 Hf at 2.12 to 2.24 Å and 2 Zr at 2.15 to 2.26 Å in the perfect crystal. The site of O that holds N is of kind 2 of 4, which has 2 Hf at 2.13 to 2.25 Å and 2 Zr at 2.13 to 2.26 Å in the perfect crystal.", "r²SCAN": 4.72, "HSE06": 4.91, "PBEsol": 4.4}, {"member": "C_O–N_O(+3)", "note": "The C has 1 N at 1.31 Å, 1 O at 1.38 Å, 2 Hf at 2.32 to 2.57 Å and 1 Zr at 2.50 Å. The empty site of O is of kind 3 of 4, which has 2 Hf at 2.04 to 2.13 Å and 1 Zr at 2.17 Å in the perfect crystal. The site of O that holds N is of kind 2 of 4, which has 2 Hf at 2.13 to 2.25 Å and 2 Zr at 2.13 to 2.26 Å in the perfect crystal.", "r²SCAN": 7.6, "HSE06": 7.86, "PBEsol": 7.05}, {"member": "C_O–N_O(-1)", "note": "The C has 1 N at 1.52 Å, 4 Zr at 2.21 to 2.88 Å and 2 Hf at 2.31 to 2.90 Å. The site of O that holds N is of kind 1 of 4, which has 2 Hf at 2.12 to 2.24 Å and 2 Zr at 2.15 to 2.26 Å in the perfect crystal. The site of O that holds C is of kind 4 of 4, which has 2 Zr at 2.04 to 2.16 Å and 1 Hf at 2.13 Å in the perfect crystal.", "r²SCAN": 2.33, "HSE06": 2.39, "PBEsol": 2.25}, {"member": "C_O–Sc_Hf(+1)", "note": "The C has 2 O at 1.44 to 1.56 Å, 1 Zr at 2.17 Å, 1 Sc at 2.24 Å and 1 Hf at 2.37 Å. The empty site of O is of kind 3 of 4, which has 2 Hf at 2.04 to 2.13 Å and 1 Zr at 2.17 Å in the perfect crystal. In the search for starts, another spin was too close to this closed shell to tell which is lower.", "r²SCAN": 5.24, "HSE06": 5.33, "PBEsol": 4.96}, {"member": "C_O–Sc_Hf(-1)", "note": "The C has 1 O at 1.53 Å, 2 Zr at 2.17 to 2.55 Å, 1 Hf at 2.19 Å and 1 Sc at 2.20 Å. The site of O that holds C is of kind 3 of 4, which has 2 Hf at 2.04 to 2.13 Å and 1 Zr at 2.17 Å in the perfect crystal.", "r²SCAN": 2.45, "HSE06": 2.48, "PBEsol": 2.31}, {"member": "C_O–Si_Hf(+2)", "note": "The C has 2 O at 1.45 to 1.50 Å, 1 Si at 1.87 Å and 2 Zr at 2.43 to 2.82 Å. The empty site of O is of kind 1 of 4, which has 2 Hf at 2.12 to 2.24 Å and 2 Zr at 2.15 to 2.26 Å in the perfect crystal.", "r²SCAN": 6.1, "HSE06": 6.18, "PBEsol": 5.75}, {"member": "C_O–Si_Hf(-2)", "note": "The C has 1 Si at 1.82 Å, 2 Zr at 2.17 to 2.25 Å and 1 Hf at 2.29 Å. The site of O that holds C is of kind 2 of 4, which has 2 Hf at 2.13 to 2.25 Å and 2 Zr at 2.13 to 2.26 Å in the perfect crystal.", "r²SCAN": 0.64, "HSE06": 0.67, "PBEsol": 0.58}, {"member": "C_O–Sr_Hf(-2)", "note": "The C has 1 O at 1.56 Å, 2 Zr at 2.10 to 2.32 Å, 1 Hf at 2.11 Å and 1 Sr at 2.54 Å. The site of O that holds C is of kind 1 of 4, which has 2 Hf at 2.12 to 2.24 Å and 2 Zr at 2.15 to 2.26 Å in the perfect crystal.", "r²SCAN": 2.27, "HSE06": 2.31, "PBEsol": 2.15}, {"member": "C_O–Sr_Hf(0)", "note": "The C has 2 O at 1.50 to 1.51 Å and 2 Zr at 2.12 to 2.25 Å. The empty site of O is of kind 4 of 4, which has 2 Zr at 2.04 to 2.16 Å and 1 Hf at 2.13 Å in the perfect crystal.", "r²SCAN": 5.08, "HSE06": 5.17, "PBEsol": 4.76}, {"member": "C_O–Ta_Hf(+3)", "note": "The C has 2 O at 1.49 to 1.51 Å, 1 Ta at 2.04 Å and 1 Hf at 2.29 Å. The empty site of O is of kind 3 of 4, which has 2 Hf at 2.04 to 2.13 Å and 1 Zr at 2.17 Å in the perfect crystal.", "r²SCAN": 5.97, "HSE06": 6.12, "PBEsol": 5.58}, {"member": "C_O–Ta_Hf(-1)", "note": "The C has 1 Ta at 1.94 Å, 2 Zr at 2.15 to 2.22 Å and 1 Hf at 2.22 Å. The site of O that holds C is of kind 1 of 4, which has 2 Hf at 2.12 to 2.24 Å and 2 Zr at 2.15 to 2.26 Å in the perfect crystal.", "r²SCAN": 0.67, "HSE06": 0.71, "PBEsol": 0.61}, {"member": "C_O–Ta_Hf(-3)", "note": "The C has 1 Ta at 1.98 Å, 2 Zr at 2.14 to 2.17 Å and 1 Hf at 2.20 Å. The site of O that holds C is of kind 2 of 4, which has 2 Hf at 2.13 to 2.25 Å and 2 Zr at 2.13 to 2.26 Å in the perfect crystal.", "r²SCAN": 0.36, "HSE06": 0.34, "PBEsol": 0.36}, {"member": "C_O–Ti_Hf(+2)", "note": "The C has 2 O at 1.46 to 1.48 Å, 1 Ti at 1.98 Å and 1 Hf at 2.32 Å. The empty site of O is of kind 3 of 4, which has 2 Hf at 2.04 to 2.13 Å and 1 Zr at 2.17 Å in the perfect crystal.", "r²SCAN": 5.58, "HSE06": 5.75, "PBEsol": 5.2}, {"member": "C_O–Ti_Hf(-2)", "note": "The C has 1 Ti at 1.88 Å, 2 Zr at 2.16 to 2.21 Å and 1 Hf at 2.21 Å. The site of O that holds C is of kind 1 of 4, which has 2 Hf at 2.12 to 2.24 Å and 2 Zr at 2.15 to 2.26 Å in the perfect crystal.", "r²SCAN": 0.52, "HSE06": 0.56, "PBEsol": 0.48}, {"member": "C_O–W_Hf(-2)", "note": "The C has 1 W at 1.87 Å, 2 Zr at 2.19 to 2.26 Å and 1 Hf at 2.25 Å. The site of O that holds C is of kind 2 of 4, which has 2 Hf at 2.13 to 2.25 Å and 2 Zr at 2.13 to 2.26 Å in the perfect crystal.", "r²SCAN": 1.07, "HSE06": 1.05, "PBEsol": 1.05}, {"member": "C_O–W_Hf(0)", "note": "The C has 1 W at 1.78 Å, 1 Hf at 2.28 Å and 1 Zr at 2.31 Å. The site of O that holds C is of kind 3 of 4, which has 2 Hf at 2.04 to 2.13 Å and 1 Zr at 2.17 Å in the perfect crystal.", "r²SCAN": 1.85, "HSE06": 2.02, "PBEsol": 1.65}, {"member": "C_O–Y_Hf(+1)", "note": "The C has 2 O at 1.51 Å and 2 Zr at 2.12 to 2.24 Å. The empty site of O is of kind 4 of 4, which has 2 Zr at 2.04 to 2.16 Å and 1 Hf at 2.13 Å in the perfect crystal.", "r²SCAN": 5.21, "HSE06": 5.3, "PBEsol": 4.89}, {"member": "C_O–Y_Hf(-1)", "note": "The C has 1 O at 1.58 Å, 1 Hf at 2.12 Å, 2 Zr at 2.12 to 2.32 Å and 1 Y at 2.45 Å. The site of O that holds C is of kind 1 of 4, which has 2 Hf at 2.12 to 2.24 Å and 2 Zr at 2.15 to 2.26 Å in the perfect crystal.", "r²SCAN": 2.56, "HSE06": 2.62, "PBEsol": 2.44}, {"member": "C_O–Y_Zr(+1)", "note": "The C has 2 O at 1.49 to 1.50 Å, 2 Hf at 2.11 to 2.33 Å and 1 Y at 2.60 Å. The empty site of O is of kind 4 of 4, which has 2 Zr at 2.04 to 2.16 Å and 1 Hf at 2.13 Å in the perfect crystal.", "r²SCAN": 5.27, "HSE06": 5.36, "PBEsol": 4.99}, {"member": "C_O–Y_Zr(-1)", "note": "The C has 1 O at 1.59 Å, 2 Hf at 2.11 to 2.32 Å, 1 Zr at 2.12 Å and 1 Y at 2.45 Å. The site of O that holds C is of kind 2 of 4, which has 2 Hf at 2.13 to 2.25 Å and 2 Zr at 2.13 to 2.26 Å in the perfect crystal.", "r²SCAN": 2.55, "HSE06": 2.62, "PBEsol": 2.43}, {"member": "C_O–v_O(+2)", "note": "The C has 1 O at 1.57 Å, 1 Zr at 2.17 Å and 2 Hf at 2.17 to 2.32 Å. The empty site of O is of kind 3 of 4, which has 2 Hf at 2.04 to 2.14 Å and 1 Zr at 2.17 Å in the perfect crystal. The empty site of O is of kind 4 of 4, which has 2 Zr at 2.03 to 2.16 Å and 1 Hf at 2.13 Å in the perfect crystal.", "r²SCAN": 3.17, "HSE06": 3.26, "PBEsol": 2.98}, {"member": "C_O–v_O(-2)", "note": "The C has 2 Zr at 2.09 to 2.10 Å, 2 Hf at 2.12 to 2.19 Å and 2 O at 2.65 to 2.70 Å. The empty site of O is of kind 2 of 4, which has 2 Hf at 2.13 to 2.25 Å and 2 Zr at 2.13 to 2.26 Å in the perfect crystal. The site of O that holds C is of kind 1 of 4, which has 2 Hf at 2.12 to 2.24 Å and 2 Zr at 2.15 to 2.26 Å in the perfect crystal.", "r²SCAN": 0.1, "HSE06": 0.1, "PBEsol": 0.09}, {"member": "C_O–v_O(0)", "note": "The C has 2 Zr at 2.11 to 2.18 Å, 2 Hf at 2.20 to 2.32 Å and 2 O at 2.63 to 2.67 Å. The empty site of O is of kind 4 of 4, which has 2 Zr at 2.03 to 2.16 Å and 1 Hf at 2.13 Å in the perfect crystal. The site of O that holds C is of kind 4 of 4, which has 2 Zr at 2.04 to 2.16 Å and 1 Hf at 2.13 Å in the perfect crystal.", "r²SCAN": 1.14, "HSE06": 1.2, "PBEsol": 1.06}], "agreement": {"margin": 0.1, "all methods": {"on_each_member's_sign": {"agree": 45, "disagree": 0, "too_close_to_tell": 3}, "on_each_pair's_order": {"agree": 1084, "disagree": 1, "too_close_to_tell": 43}}, "HSE06 against r²SCAN": {"on_each_member's_sign": {"agree": 45, "disagree": 0, "too_close_to_tell": 3}, "on_each_pair's_order": {"agree": 1085, "disagree": 1, "too_close_to_tell": 42}, "mean_difference": 0.0983, "mean_absolute_difference_as_percent_of_the_mean_size": 2.8, "mean_absolute_difference_in_changes_between_members_as_percent_of_their_mean_size": 3.5}, "PBEsol against r²SCAN": {"on_each_member's_sign": {"agree": 45, "disagree": 0, "too_close_to_tell": 3}, "on_each_pair's_order": {"agree": 1091, "disagree": 0, "too_close_to_tell": 37}, "mean_difference": -0.231, "mean_absolute_difference_as_percent_of_the_mean_size": 6.5, "mean_absolute_difference_in_changes_between_members_as_percent_of_their_mean_size": 7.1}}}]}